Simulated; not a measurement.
{"series": "Adsorption of BCl3 on bare HfO₂", "what_changes": "its form and face", "about": "These values are gathered from the members' own records, and the series may have further members that aren't given here. A pair of members is compared in the methods that have both. The methods disagree on it if two put it in opposite orders, each by more than any stated margin, and it's otherwise too close to tell if one is within that margin. Signs are counted likewise. A percentage is null where the mean size is within the margin. Agreement between methods doesn't show that they're right.", "quantities": [{"quantity": "adsorption energy, in eV", "methods_and_checks": ["Plane-wave PAW DFT, with one adsorbate in a periodic slab's cell. A learned potential proposed the poses, r²SCAN+rVV10 relaxed the best, and the other functionals took its lowest structure, which they relaxed again on metals and left as it was elsewhere, so another form may be lower in them. Each value is for the lowest structure found in which the adsorbate stays whole, counted from the clean slab and the free adsorbate, and is negative for binding. A member that reacted in every start, or in effect in its lowest structure, is missing. Reactions weren't searched for and no barrier was calculated, so a member with no remark on a lower product may be only metastable too. Members can also differ in their cell, as each one's coverage shows, and unlike surfaces in their slab's thickness and in how fully they're ended."], "members": [{"member": "bare monoclinic HfO₂(-111)", "note": "0.8 per nm²; B bonded to the surface's O at 1.37 Å; its class is unchecked against measurements", "r²SCAN+rVV10": -2.95, "rev-vdW-DF2": -2.57, "RPBE-D3": -2.29, "HSE06-D3": -3.12, "ωB97M-V": -3.07}, {"member": "bare monoclinic HfO₂(001)", "note": "0.9 per nm²; B bonded to the surface's O at 1.39 Å, with 1 Hf–O bond of the slab opened; counted from a metastable form of the clean slab; the search also met a lower product of a reaction, at -4.66 eV in r²SCAN+rVV10; its class is unchecked against measurements", "r²SCAN+rVV10": -3.03, "rev-vdW-DF2": -2.56, "RPBE-D3": -2.11, "HSE06-D3": -3.15, "ωB97M-V": -3.11}, {"member": "bare amorphous HfO₂", "note": "0.8 per nm²; B bonded to the surface's O at 1.42 Å; the search also met a lower product of a reaction, at -3.41 eV in r²SCAN+rVV10; its class is unchecked against measurements", "r²SCAN+rVV10": -2.3, "rev-vdW-DF2": -1.97, "RPBE-D3": -1.64, "HSE06-D3": -2.4, "ωB97M-V": -2.39}], "agreement": {"margin": 0.05, "all methods": {"on_each_member's_sign": {"agree": 3, "disagree": 0}, "on_each_pair's_order": {"agree": 2, "disagree": 1}}, "rev-vdW-DF2 against r²SCAN+rVV10": {"on_each_member's_sign": {"agree": 3, "disagree": 0}, "on_each_pair's_order": {"agree": 2, "disagree": 0, "too_close_to_tell": 1}, "mean_difference": 0.393, "mean_absolute_difference_as_percent_of_the_mean_size": 14.3, "mean_absolute_difference_in_changes_between_members_as_percent_of_their_mean_size": 19.2}, "RPBE-D3 against r²SCAN+rVV10": {"on_each_member's_sign": {"agree": 3, "disagree": 0}, "on_each_pair's_order": {"agree": 2, "disagree": 1}, "mean_difference": 0.747, "mean_absolute_difference_as_percent_of_the_mean_size": 27.1, "mean_absolute_difference_in_changes_between_members_as_percent_of_their_mean_size": 35.6}, "HSE06-D3 against r²SCAN+rVV10": {"on_each_member's_sign": {"agree": 3, "disagree": 0}, "on_each_pair's_order": {"agree": 2, "disagree": 0, "too_close_to_tell": 1}, "mean_difference": -0.13, "mean_absolute_difference_as_percent_of_the_mean_size": 4.7, "mean_absolute_difference_in_changes_between_members_as_percent_of_their_mean_size": 9.6}, "ωB97M-V against r²SCAN+rVV10": {"on_each_member's_sign": {"agree": 3, "disagree": 0}, "on_each_pair's_order": {"agree": 2, "disagree": 0, "too_close_to_tell": 1}, "mean_difference": -0.0967, "mean_absolute_difference_as_percent_of_the_mean_size": 3.5, "mean_absolute_difference_in_changes_between_members_as_percent_of_their_mean_size": 5.5}}}]}